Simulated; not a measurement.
{"material": "amorphous Ge₃₂Se₄₄.₉S₂₃.₁", "family": "chalcogenide glasses", "design": {"Ge": 32, "As": 0, "Sb": 0, "Si": 0, "Ga": 0, "chalcogens": {"Se": 66, "S": 34}}, "nominal_atomic_percent": {"Ge": 32, "Se": 44.88, "S": 23.12}, "method": "One small cell of this glass, which a learned potential quenched from the melt. r²SCAN-D3 in the DFT code relaxed the atoms without spin, in a cell whose volume the potential had set, and HSE06 was run on the result. A gap lies between a cell's highest filled and lowest empty levels at Γ. The gap without tail states leaves about four orbitals per hundred atoms out of each band. The formation energy is from the elements' crystals, with no correction. The quench is many orders of magnitude faster than any real melt's, and the glass has no hydrogen or pores, so a deposited film may be denser or lighter. This composition may crystallise or unmix when it is really melted. In tests r²SCAN-D3 lowered the potential's resting cells by 20 to 75 meV/atom, so the potential's structures are approximate.", "check_against_measurements": "None of these values has been checked against measurements.", "atoms_in_the_cell": {"Ge": 25, "S": 18, "Se": 35}, "shows_crystalline_order": false, "formation_energy_ev_per_atom": -0.237, "r2scan_gap_ev": 1.666, "r2scan_gap_without_tail_states_ev": 2.149, "hse06_gap_ev": 2.287, "hse06_gap_without_tail_states_ev": 2.816, "relaxation": {"converged": true, "steps": 19, "energy_change_ev": -0.884, "largest_force_left_ev_per_angstrom": 0.056}, "structure_from_the_learned_potential": {"cubic_cell_side_angstrom": 13.557, "positions_angstrom": {"Ge": [[3.149, 4.351, 5.339], [12.905, 13.023, 3.04], [6.079, 10.615, 0.955], [0.702, 10.487, 5.138], [9.993, 4.836, 4.16], [3.236, 5.315, 8.486], [3.862, 11.296, 12.739], [3.145, 2.96, 2.184], [5.446, 4.704, 10.465], [0.247, 13.109, 6.391], [1.806, 0.696, 0.499], [12.822, 8.61, 11.975], [11.638, 6.31, 1.039], [8.782, 7.49, 8.427], [6.205, 3.243, 3.834], [3.156, 7.898, 6.098], [10.175, 3.32, 1.041], [1.382, 7.326, 13.5], [10.67, 4.215, 7.656], [11.834, 1.58, 8.734], [7.458, 2.221, 0.842], [8.281, 10.186, 3.743], [10.564, 9.961, 9.226], [5.038, 7.858, 12.481], [6.572, 9.139, 5.806]], "S": [[6.326, 6.659, 11.055], [7.95, 10.892, 5.848], [4.29, 6.265, 5.042], [10.484, 2.052, 7.003], [4.983, 4.252, 2.229], [13.443, 0.919, 4.66], [8.174, 4.336, 1.044], [7.302, 8.191, 3.913], [11.656, 4.408, 13.383], [0.781, 9.478, 13.412], [2.131, 11.929, 6.081], [11.336, 5.434, 5.908], [10.206, 6.598, 2.757], [1.794, 4.369, 7.117], [0.397, 6.703, 11.583], [5.978, 12.003, 12.759], [7.268, 11.708, 2.462], [7.037, 1.405, 2.886]], "Se": [[9.765, 12.181, 8.655], [4.357, 9.89, 5.536], [13.022, 0.572, 0.933], [3.293, 0.582, 2.363], [0.474, 0.733, 8.403], [2.988, 7.667, 8.459], [6.942, 8.562, 0.238], [4.626, 2.481, 5.447], [2.164, 3.01, 0.024], [12.175, 3.819, 9.457], [3.596, 6.579, 0.313], [10.557, 12.587, 3.182], [5.438, 4.568, 8.096], [0.623, 11.049, 2.835], [3.102, 4.562, 10.741], [3.781, 9.452, 11.214], [10.507, 8.585, 7.249], [6.529, 7.888, 7.769], [9.485, 1.279, 0.057], [12.752, 10.13, 10.145], [10.856, 8.113, 13.22], [10.968, 2.873, 3.231], [3.763, 10.495, 1.424], [7.745, 4.652, 5.04], [2.273, 12.93, 12.103], [12.34, 11.252, 6.331], [8.779, 5.125, 8.794], [10.761, 0.046, 10.244], [1.569, 3.91, 3.667], [9.011, 8.712, 10.483], [5.648, 2.045, 12.894], [0.941, 8.138, 5.264], [10.553, 10.216, 3.137], [0.294, 6.463, 1.859], [6.877, 2.912, 11.075]]}}, "structure_relaxed_by_dft": {"cubic_cell_side_angstrom": 13.557, "positions_angstrom": {"Ge": [[3.214, 4.247, 5.347], [12.886, 12.548, 2.661], [6.135, 10.524, 1.178], [0.448, 10.241, 5.161], [9.984, 4.947, 4.057], [3.321, 5.234, 8.54], [4.217, 11.306, 12.698], [3.187, 2.856, 2.174], [5.405, 4.611, 10.61], [13.544, 12.955, 6.06], [2.106, 0.522, 0.406], [12.834, 8.838, 11.992], [11.703, 6.575, 1.023], [8.72, 7.657, 8.655], [6.304, 3.23, 3.741], [3.099, 7.827, 6.161], [10.206, 3.549, 0.941], [1.388, 7.489, 13.421], [10.541, 4.406, 7.618], [11.653, 1.717, 8.456], [7.572, 2.268, 0.816], [8.271, 10.221, 4.056], [10.481, 10.139, 9.32], [5.161, 7.82, 12.655], [6.533, 9.174, 6.107]], "S": [[6.478, 6.321, 11.612], [7.795, 11.032, 6.104], [4.226, 6.231, 5.071], [10.128, 2.314, 6.913], [5.014, 4.214, 2.197], [13.398, 0.568, 4.162], [8.147, 4.419, 1.001], [7.501, 8.162, 4.359], [11.539, 4.77, 13.24], [1.015, 9.673, 13.144], [1.859, 11.726, 6.066], [11.086, 5.72, 5.882], [10.154, 6.736, 2.67], [1.942, 4.157, 7.158], [0.27, 6.85, 11.572], [6.364, 11.883, 12.986], [6.933, 11.594, 2.922], [7.273, 1.435, 2.881]], "Se": [[9.641, 12.322, 8.646], [4.3, 9.766, 5.528], [13.395, 13.326, 0.483], [3.553, 0.485, 2.291], [0.231, 0.89, 7.83], [2.913, 7.556, 8.499], [6.893, 8.353, 0.657], [4.837, 2.487, 5.448], [2.001, 2.887, 0.126], [12.247, 3.887, 9.208], [3.518, 6.687, 0.411], [10.522, 12.283, 2.335], [5.583, 4.65, 8.246], [0.385, 10.45, 2.818], [3.042, 4.648, 10.808], [4.272, 9.45, 11.176], [10.524, 8.616, 7.465], [6.43, 8.044, 8.108], [9.658, 1.454, 13.547], [12.601, 10.479, 10.327], [10.961, 8.502, 13.396], [11.06, 3.099, 3.12], [3.755, 10.592, 1.353], [7.782, 4.671, 4.955], [2.893, 13.085, 11.898], [11.998, 11.167, 6.096], [8.874, 5.309, 9.062], [10.586, 0.345, 10.106], [1.634, 3.776, 3.691], [8.914, 8.952, 10.637], [5.702, 1.82, 13.016], [0.824, 7.939, 5.452], [10.352, 10.023, 3.01], [0.343, 6.699, 1.856], [6.536, 2.562, 10.981]]}}, "run_times": ["a learned potential's quench at 0.5 K/ps in LAMMPS, 4 melts to a run, 4 runs (399 to 401 atoms): 4,319 to 4,826 s each on 4 vCPUs (Intel Xeon).", "a learned potential's quench of 6 small cells in LAMMPS (78 atoms): 209 s on 4 vCPUs (AMD EPYC).", "r²SCAN-D3 relaxation, 6 runs (78 atoms): 96 to 298 s each on 16 vCPUs (AMD EPYC, Intel Xeon).", "r²SCAN-D3 single point, 6 runs (78 atoms): 8 to 19 s each on 16 vCPUs (AMD EPYC).", "HSE06 single point, 6 runs (78 atoms): 25 to 57 s each on 16 vCPUs (AMD EPYC, Intel Xeon)."]}